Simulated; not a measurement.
{"material": "P-4m2 InGaSb₂(100) [zincblende (110)] on Cmcm Gd₃NbO₇(100)", "family": "junctions of semiconductors and insulators", "design": {"substrate": "Gd3NbO7", "film": "InGaSb2", "fit": 1}, "method": "One abrupt interface between two stoichiometric slabs in vacuum, at 0 K, with the film strained to the substrate. Indices are on the axes of each space group's standard setting. Each crystal was relaxed beforehand in r²SCAN+rVV10 in VASP. The learned potential PET-MAD ranked its faces and endings, and with D3 chose the arrangement, and but for magnetic metals and some other magnets set the film's thinning and inner displacements and each slab's far face, which DFT holds as they are. r²SCAN+rVV10 in our DFT code (PAW, 480 eV, dipole correction) relaxed up to 6 Å on each side of the interface, and the same atoms of each slab alone, for up to three pairs of endings. The values are those of the pair with the highest work of separation less the cost of its two cuts, which is the potential's less what the bare slabs gain in DFT. Band edges are those of the unstrained bulk crystals in HSE06, plus any spin–orbit shift from r²SCAN in VASP, lined up by the atoms' potentials in each slab's middle, and followed to the interface along any field there.", "check_against_measurements": {"summary": "The valence offsets were compared with published measurements on 103 pairs, whatever face was measured, and the conduction offsets on 40, many of them derived from measured gaps. They were 0.91 and 0.93 eV off (root mean square). Half of the valence offsets were within 0.38 eV, but 19 missed by over 1 eV, and the worst by 3.9 eV. Sorted afterwards, those with a face that is said to be made neutral by a partly filled plane, or with a warning of a field, did no better than predicting no change, and those with a gap of over 6 eV were about 1.2 eV off. The work and the dipole are unchecked. About a fifth of the library was added after this comparison: most of its magnets, ordered alloys and semimetals, every crystal of over 24 atoms, and those with Pr, Nd or a noble gas.", "properties": {"valence offset": {"bar": "missed, with a mean error in a change of 0.92 eV, against a bar of 0.35 and 1.76 for predicting no change", "least_change_taken_as_resolved": "0.95 eV"}, "conduction offset": {"bar": "missed, with a mean error in a change of 0.70 eV, against a bar of 0.35 and 1.42 for predicting no change", "least_change_taken_as_resolved": "0.95 eV"}}}, "known_limit": "Where our DFT code holds a lanthanide's 4f shell in the core, it uses pslibrary's PAW files with an added f projector. That projector was set by agreement with VASP, so a repeat in VASP isn't wholly independent.", "warnings": ["Under this face, InGaSb₂'s ordered cell has planes with unlike shares of In and Ga, where a random alloy's are alike. So its bare levels and the values belong to this ordering and ending, and needn't be the alloy's.", "The 4f electrons of Gd are held in the core, as for a trivalent atom, by pslibrary's PAW files with an added f projector that was set by agreement with VASP.", "InGaSb₂ is a small ordered cell, which stands for a crystal whose mixed atoms are usually disordered. Its gap and band edges may differ from a random one's by a few tenths of an eV.", "Nothing tests how far the two crystals would react in time, or whether this interface could be grown. Other faces, endings or oxygen contents can give very different values."], "caution": "Some of these results are doubtful; see the notes after them.", "substrate": {"formula": "Gd3NbO7", "space_group": "Cmcm", "lattice_lengths_A": [7.429, 10.543, 7.512], "face": "(100)", "cells_in_the_ending": 1, "outer_planes_before_relaxing": "O, Gd₂O₃ at 0.7 Å, Gd₂Nb₂O₆ at 2.3 Å (the cut goes through a plane of Gd₂O₄, and leaves it partly filled, with O)", "on_the_relaxed_bare_face": "each element's outermost atom lies at a depth of 0.0 Å for O, 0.3 Å for Gd and 2.1 Å for Nb", "hse06_gap_eV": 4.26, "r2scan_rvv10_gap_without_spin_orbit_coupling_eV": 3.24, "spin_orbit_coupling_included": true, "bare_ionisation_energy_eV": 5.48, "bare_electron_affinity_eV": 1.22}, "film": {"formula": "InGaSb2", "space_group": "P-4m2", "lattice_lengths_A": [4.445, 4.445, 6.388], "face": "(100)", "cells_in_the_ending": 1, "outer_planes_before_relaxing": "InSb, GaSb at 2.2 Å", "on_the_relaxed_bare_face": "each element's outermost atom lies at a depth of 0.0 Å for Sb, 0.7 Å for In and 2.5 Å for Ga", "note": "The lattice lengths are the unstrained crystal's, and the bare levels the strained film's.", "hse06_gap_eV": 0.11, "r2scan_rvv10_gap_without_spin_orbit_coupling_eV": 0.06, "spin_orbit_coupling_included": true, "bare_ionisation_energy_eV": 4.32, "bare_electron_affinity_eV": 4.2}, "fit": "3 cells of InGaSb₂(100) on 1 of Gd₃NbO₇(100), with [011] along [001], in 79.2 Å² and 170 atoms; the film is strained by −2.8% and −4.3% in the plane and +2.9% along its normal", "values": {"valence_offset_eV": 2.92, "conduction_offset_eV": -1.22, "work_of_separation_J_per_m2": 0.95, "shortest_distance_across_A": 2.07, "interface_dipole_eV": 1.76, "alignment": "straddling (type I), with the lower conduction edge in InGaSb₂ and the higher valence edge in InGaSb₂"}, "standard_errors": {}, "definitions": {"valence_offset_eV": "The film's valence edge less the substrate's.", "conduction_offset_eV": "The film's conduction edge less the substrate's.", "work_of_separation_J_per_m2": "The energy to part the interface into two relaxed slabs, with the film still strained.", "shortest_distance_across_A": "The shortest distance between an atom of the substrate and one of the film.", "interface_dipole_eV": "How far joining raises the film's levels against the substrate's, from where a common vacuum level puts them."}, "search": ["the learned potential PET-MAD, with D3's dispersion, relaxed 112 placings of 6 pairs of endings, and has a work of separation of 1.00 J/m² for this one", "Gd₃NbO₇ ends, before relaxing and in one cell of its face, in O, Gd₂O₃ at 0.7 Å, Gd₂Nb₂O₆ at 2.3 Å (the cut goes through a plane of Gd₂O₄, and leaves it partly filled, with O)", "InGaSb₂ ends, before relaxing and in one cell of its face, in InSb, GaSb at 2.2 Å", "InGaSb₂'s indices are on its ordered cell's axes, and its (100) is the (110) face of its parent zincblende", "the potential has no spin, and was given Y in place of Gd"], "other_endings": ["in the same DFT with Gd₃NbO₇ ending in Gd₂O₄, Gd₂Nb₂O₆ at 1.7 Å (the cut goes through a plane of Gd₄O₄, and leaves it partly filled, with Gd₂O₄), which ranks 0.04 J/m² behind: valence offset +3.44 eV, conduction offset −0.71 eV, dipole +3.13 eV and work of separation 0.90 J/m², with a bare ionisation energy of 4.62 eV for Gd₃NbO₇ and In–O nearest across (its joined cell's furthest atom, of Sb, moved 1.47 Å; less sure, for a rearranged joined cell and an unsettled relaxation)", "in the same DFT with InGaSb₂ ending in GaSb, InSb at 2.2 Å, which ranks 0.10 J/m² behind: valence offset +2.53 eV, conduction offset −1.61 eV, dipole +1.54 eV and work of separation 0.85 J/m², with a bare ionisation energy of 4.49 eV for InGaSb₂ and Ga–O nearest across (its joined cell's furthest atom, of O, moved 0.85 Å; less sure, for an unsettled relaxation)"], "bonding": "shortest distance across 2.07 Å (In–O, the film's atom first); contacts within 1.17 times their covalent radii and 0.7 Å of both atoms' shortest: In–O 2.5 per nm² at 2.07–2.22 Å, Sb–Gd 3.8 per nm² at 3.06–3.40 Å", "structure": {"cell_A": [[7.512, 0.0, 0.0], [0.0, 10.543, 0.0], [0.0, 0.0, 56.0]], "symbols": "O Gd Gd O O O Gd Gd Nb Nb O O O O O O O O O O Gd Gd Gd Gd O O O O Gd Gd Nb Nb O O O O O O O O O O Gd Gd Gd Gd O O O O Gd Gd Nb Nb O O O O O O O O O O Gd Gd Gd Gd O O O O Gd Gd Nb Nb O O O O O O O O O O Gd Gd Gd Gd O O O O Gd Gd Nb Nb O O O O O O O O O Gd Gd O Ga Sb In Sb Ga Sb In Sb Ga Sb In Sb Ga Sb In Sb Ga Sb In Sb Ga Sb In Sb Ga Sb In Sb Ga Sb In Sb Ga Sb In Sb Ga Sb In Sb Ga Sb In Sb Ga Sb In Sb Ga Sb In Sb Ga Sb In Sb Ga Sb In Sb", "substrate_atoms": 110, "positions_from_the_learned_potential_A": [[7.46, 9.86, 7.18], [6.6, 8.08, 7.41], [1.89, 3.35, 7.51], [0.63, 6.84, 8.26], [7.46, 4.15, 7.66], [3.68, 4.6, 7.5], [3.88, 10.47, 9.52], [0.15, 0.17, 9.13], [3.89, 5.19, 9.27], [0.01, 5.31, 9.17], [1.92, 1.73, 8.82], [5.42, 8.88, 8.94], [1.93, 4.58, 9.35], [5.64, 6.01, 9.0], [1.94, 9.5, 9.52], [5.67, 1.21, 9.36], [7.32, 3.94, 10.63], [4.11, 3.9, 10.57], [0.08, 6.52, 10.84], [3.49, 6.62, 10.48], [1.87, 2.82, 10.88], [5.64, 7.71, 10.84], [5.76, 2.41, 11.13], [1.73, 8.04, 11.05], [0.34, 1.33, 11.42], [3.48, 1.3, 11.38], [7.19, 9.27, 11.38], [4.11, 9.24, 11.44], [3.76, 5.27, 12.85], [0.0, 5.27, 12.85], [3.76, 0.0, 12.85], [0.0, 0.0, 12.85], [1.88, 6.7, 12.85], [5.63, 3.84, 12.85], [1.88, 9.85, 12.85], [5.63, 0.7, 12.85], [1.88, 3.91, 12.85], [5.63, 6.64, 12.85], [7.27, 9.24, 14.31], [3.99, 9.24, 14.31], [0.24, 1.3, 14.31], [3.52, 1.3, 14.31], [1.88, 8.1, 14.57], [5.63, 2.44, 14.57], [5.63, 7.72, 14.84], [1.88, 2.83, 14.84], [0.24, 6.58, 15.1], [3.52, 6.58, 15.1], [7.27, 3.97, 15.1], [3.99, 3.97, 15.1], [3.76, 0.0, 16.56], [0.0, 0.0, 16.56], [3.76, 5.27, 16.56], [0.0, 5.27, 16.56], [1.88, 1.43, 16.56], [5.63, 9.11, 16.56], [1.88, 4.57, 16.56], [5.63, 5.97, 16.56], [1.88, 9.18, 16.56], [5.63, 1.37, 16.56], [7.27, 3.97, 18.02], [3.99, 3.97, 18.02], [0.24, 6.58, 18.02], [3.52, 6.58, 18.02], [1.88, 2.83, 18.29], [5.63, 7.72, 18.29], [5.63, 2.44, 18.55], [1.88, 8.1, 18.55], [0.24, 1.3, 18.82], [3.52, 1.3, 18.82], [7.27, 9.24, 18.82], [3.99, 9.24, 18.82], [3.73, 5.29, 20.3], [7.5, 5.26, 19.97], [3.83, 0.02, 20.27], [0.07, 10.54, 20.24], [1.77, 6.72, 20.27], [5.71, 3.83, 20.26], [1.91, 9.81, 20.28], [5.65, 0.75, 20.29], [1.79, 3.91, 20.23], [5.72, 6.64, 20.26], [7.25, 9.24, 21.73], [4.13, 9.25, 21.73], [0.33, 1.29, 21.69], [3.43, 1.29, 21.73], [2.03, 8.13, 22.01], [5.5, 2.51, 22.05], [5.66, 7.73, 22.23], [1.84, 2.82, 22.24], [0.46, 6.7, 22.89], [3.63, 6.57, 22.27], [7.23, 3.89, 22.74], [3.78, 4.0, 22.23], [3.83, 10.54, 23.92], [0.08, 0.02, 23.62], [3.72, 5.27, 23.85], [0.05, 5.29, 23.94], [1.85, 1.59, 24.1], [5.71, 8.86, 24.26], [1.85, 4.49, 24.2], [5.67, 5.96, 23.74], [1.95, 9.38, 23.74], [5.71, 1.09, 23.62], [4.36, 3.87, 24.89], [7.2, 5.7, 25.83], [3.5, 6.67, 25.09], [2.67, 2.72, 25.67], [5.47, 7.26, 25.61], [3.85, 0.99, 26.01], [1.68, 0.89, 47.91], [3.9, 1.96, 48.82], [4.98, 1.22, 46.3], [0.15, 1.96, 46.09], [1.31, 1.15, 43.88], [3.76, 2.06, 43.89], [5.06, 1.17, 41.6], [0.19, 1.94, 41.59], [1.31, 1.15, 39.31], [3.76, 2.06, 39.31], [5.06, 1.17, 37.02], [0.19, 1.94, 37.02], [1.31, 1.15, 34.73], [3.76, 2.06, 34.74], [5.01, 1.23, 32.36], [0.18, 1.93, 32.42], [1.19, 1.33, 30.0], [3.73, 2.04, 30.01], [5.07, 1.07, 27.66], [0.2, 1.95, 27.59], [6.69, 7.92, 47.91], [1.39, 8.99, 48.82], [2.48, 8.25, 46.3], [5.16, 8.99, 46.09], [6.32, 8.18, 43.88], [1.26, 9.09, 43.89], [2.56, 8.2, 41.6], [5.2, 8.96, 41.59], [6.32, 8.18, 39.31], [1.26, 9.09, 39.31], [2.56, 8.2, 37.02], [5.2, 8.96, 37.02], [6.32, 8.18, 34.73], [1.26, 9.09, 34.74], [2.54, 8.23, 32.43], [5.17, 9.02, 32.55], [6.34, 8.1, 30.41], [1.19, 9.21, 30.19], [2.88, 7.94, 28.44], [5.42, 8.94, 28.15], [4.19, 4.4, 47.91], [6.4, 5.47, 48.82], [7.48, 4.73, 46.3], [2.65, 5.47, 46.09], [3.81, 4.67, 43.88], [6.27, 5.57, 43.89], [0.05, 4.68, 41.6], [2.7, 5.45, 41.59], [3.81, 4.67, 39.31], [6.27, 5.57, 39.31], [0.05, 4.68, 37.02], [2.7, 5.45, 37.02], [3.81, 4.67, 34.73], [6.27, 5.57, 34.74], [0.04, 4.67, 32.42], [2.68, 5.47, 32.49], [3.73, 4.65, 30.22], [6.24, 5.52, 30.12], [0.14, 4.77, 27.76], [2.89, 5.29, 27.84]], "relaxed_positions_A": [[7.46, 9.86, 7.18], [6.6, 8.08, 7.41], [1.89, 3.35, 7.51], [0.63, 6.84, 8.26], [7.46, 4.15, 7.66], [3.68, 4.6, 7.5], [3.88, 10.47, 9.52], [0.15, 0.17, 9.13], [3.89, 5.19, 9.27], [0.01, 5.31, 9.17], [1.92, 1.73, 8.82], [5.42, 8.88, 8.94], [1.93, 4.58, 9.35], [5.64, 6.01, 9.0], [1.94, 9.5, 9.52], [5.67, 1.21, 9.36], [7.32, 3.94, 10.63], [4.11, 3.9, 10.57], [0.08, 6.52, 10.84], [3.49, 6.62, 10.48], [1.87, 2.82, 10.88], [5.64, 7.71, 10.84], [5.76, 2.41, 11.13], [1.73, 8.04, 11.05], [0.34, 1.33, 11.42], [3.48, 1.3, 11.38], [7.19, 9.27, 11.38], [4.11, 9.24, 11.44], [3.76, 5.27, 12.85], [0.0, 5.27, 12.85], [3.76, 0.0, 12.85], [0.0, 0.0, 12.85], [1.88, 6.7, 12.85], [5.63, 3.84, 12.85], [1.88, 9.85, 12.85], [5.63, 0.7, 12.85], [1.88, 3.91, 12.85], [5.63, 6.64, 12.85], [7.27, 9.24, 14.31], [3.99, 9.24, 14.31], [0.24, 1.3, 14.31], [3.52, 1.3, 14.31], [1.88, 8.1, 14.57], [5.63, 2.44, 14.57], [5.63, 7.72, 14.84], [1.88, 2.83, 14.84], [0.24, 6.58, 15.1], [3.52, 6.58, 15.1], [7.27, 3.97, 15.1], [3.99, 3.97, 15.1], [3.76, 0.0, 16.56], [0.0, 0.0, 16.56], [3.76, 5.27, 16.56], [0.0, 5.27, 16.56], [1.88, 1.43, 16.56], [5.63, 9.11, 16.56], [1.88, 4.57, 16.56], [5.63, 5.97, 16.56], [1.88, 9.18, 16.56], [5.63, 1.37, 16.56], [7.27, 3.97, 18.02], [3.99, 3.97, 18.02], [0.24, 6.58, 18.02], [3.52, 6.58, 18.02], [1.88, 2.83, 18.29], [5.63, 7.72, 18.29], [5.63, 2.44, 18.55], [1.88, 8.1, 18.55], [0.24, 1.3, 18.82], [3.52, 1.3, 18.82], [7.27, 9.24, 18.82], [3.99, 9.24, 18.82], [3.74, 5.28, 20.34], [7.51, 5.26, 20.01], [3.74, 0.01, 20.3], [-0.03, 10.55, 20.27], [1.79, 6.7, 20.29], [5.7, 3.84, 20.28], [1.88, 9.82, 20.29], [5.63, 0.74, 20.3], [1.8, 3.89, 20.27], [5.71, 6.66, 20.29], [7.27, 9.25, 21.76], [4.12, 9.26, 21.74], [0.3, 1.28, 21.72], [3.42, 1.28, 21.74], [2.02, 8.13, 22.05], [5.5, 2.48, 22.08], [5.66, 7.72, 22.3], [1.83, 2.83, 22.32], [0.43, 6.68, 22.89], [3.62, 6.56, 22.32], [7.22, 3.88, 22.8], [3.8, 3.99, 22.3], [3.82, 10.51, 24.08], [0.08, 0.01, 23.73], [3.72, 5.26, 23.9], [0.04, 5.28, 23.99], [1.88, 1.55, 24.19], [5.7, 8.85, 24.35], [1.84, 4.48, 24.21], [5.66, 5.93, 23.81], [1.94, 9.32, 23.86], [5.69, 1.11, 23.73], [4.35, 3.89, 24.99], [7.24, 5.69, 25.88], [3.47, 6.68, 25.1], [2.65, 2.72, 25.81], [5.47, 7.22, 25.74], [3.83, 0.97, 26.15], [1.65, 0.94, 48.0], [3.87, 2.01, 48.91], [4.95, 1.27, 46.38], [0.11, 2.01, 46.18], [1.28, 1.21, 43.97], [3.73, 2.11, 43.97], [5.03, 1.22, 41.68], [0.16, 1.99, 41.68], [1.28, 1.21, 39.39], [3.73, 2.11, 39.4], [5.03, 1.22, 37.11], [0.16, 1.99, 37.1], [1.28, 1.21, 34.82], [3.73, 2.11, 34.82], [4.98, 1.28, 32.46], [0.15, 1.98, 32.51], [1.14, 1.38, 30.1], [3.68, 2.13, 30.13], [5.02, 1.15, 27.84], [0.14, 2.0, 27.69], [6.66, 7.97, 48.0], [1.36, 9.04, 48.91], [2.44, 8.3, 46.38], [5.12, 9.04, 46.18], [6.28, 8.24, 43.97], [1.23, 9.14, 43.97], [2.53, 8.25, 41.68], [5.17, 9.02, 41.68], [6.28, 8.24, 39.39], [1.23, 9.14, 39.4], [2.53, 8.25, 37.11], [5.17, 9.02, 37.1], [6.28, 8.24, 34.82], [1.23, 9.14, 34.82], [2.51, 8.29, 32.51], [5.15, 9.07, 32.63], [6.3, 8.15, 30.49], [1.16, 9.26, 30.26], [2.83, 8.07, 28.43], [5.41, 9.02, 28.22], [4.15, 4.46, 48.0], [6.37, 5.53, 48.91], [7.45, 4.78, 46.38], [2.62, 5.53, 46.18], [3.78, 4.72, 43.97], [6.24, 5.63, 43.97], [0.02, 4.74, 41.68], [2.67, 5.5, 41.68], [3.78, 4.72, 39.39], [6.24, 5.63, 39.4], [0.02, 4.74, 37.11], [2.67, 5.5, 37.1], [3.78, 4.72, 34.82], [6.24, 5.63, 34.82], [0.03, 4.73, 32.52], [2.67, 5.54, 32.57], [3.74, 4.75, 30.3], [6.26, 5.57, 30.18], [0.2, 4.81, 27.86], [2.94, 5.39, 27.9]], "largest_force_eV_per_A": 0.057}, "notes_on_the_results": {"warnings": ["Gd₃NbO₇'s bare levels, and so the dipole, are those of its partly filled plane, and may be far from a real surface's. So may the line-up, where the crystals hardly bond.", "r²SCAN inverts InGaSb₂'s bands, at least with spin–orbit coupling, so its shifts are those of its p and s levels at Γ, which were told apart once beforehand. Its edges are less sure for that."]}, "run_times": ["structure search with the learned potential PET-MAD and D3 (170 atoms): 1,230 s on 16 vCPUs (AMD EPYC).", "r²SCAN+rVV10 potentials and edges of a bulk crystal in our DFT code (22 atoms): 8 s on 16 vCPUs (AMD EPYC).", "HSE06 band edges of a bulk crystal in our DFT code (22 atoms): 48 s on 60 vCPUs (AMD EPYC).", "r²SCAN+rVV10 potentials and edges of a bulk crystal in our DFT code (4 atoms): 4 s on 16 vCPUs (AMD EPYC).", "HSE06 band edges of a bulk crystal in our DFT code (4 atoms): 6 s on 16 vCPUs (AMD EPYC).", "r²SCAN+rVV10 relaxation of a slab in our DFT code, 11 runs (110 to 170 atoms): 775 to 7,762 s each on 16 vCPUs (Intel Xeon).", "r²SCAN+rVV10 single point of a slab in our DFT code, 5 runs (110 to 170 atoms): 281 to 3,946 s each on 16 vCPUs (Intel Xeon).", "r²SCAN+rVV10 relaxation of a slab in our DFT code, 2 runs (60 atoms): 40 to 126 s each on 16 vCPUs (AMD EPYC, Intel Xeon).", "r²SCAN+rVV10 single point of a slab in our DFT code, 2 runs (60 atoms): 53 to 79 s each on 16 vCPUs (Intel Xeon)."]}